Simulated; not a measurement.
{"formula": "Ta10Ge6C", "space_group": "P-31m", "property": "Bader charges", "method": {"name": "r²SCAN, with Bader's analysis of the density", "program": "our DFT code", "known_error": "In our tests on over 100 crystals, our DFT code's and VASP's mean charges of an element differed by 0.01 e in the median, and by about 0.3 e at most, in perchlorates, where our DFT code's match a calculation with all the electrons."}, "notes": ["Sites are numbered by element in the order of the structure's list, and are given only where an element's atoms differ by 0.05 e or more.", "A Bader charge is not an oxidation state: in a salt it's usually smaller, and in an alloy it also counts how the atoms share the space.", "Our own script averages the atoms' charges, and gives any maximum of the density on a bond between two like atoms of a non-metal or metalloid to those atoms.", "Electrons between the atoms, as in an electride, count as an atom's unless the density has a maximum there.", "The values leave out spin–orbit coupling."], "structure": {"cell": {"a": 7.633, "c": 5.281}, "sites": [["Ta", "2c", "1/3", "2/3", 0], ["Ta", "2d", "1/3", "2/3", 0.5], ["Ta", "6k", 0.2384, 0, 0.2459], ["Ge", "6k", 0.399, 0, 0.7445], ["C", "1a", 0, 0, 0]], "relaxed_in": "r²SCAN", "starting_structure": "a guess, made by putting other elements into another crystal's structure, and relaxing or resizing it with learned potentials"}, "values": {"mean_charges_e": {"Ta": 0.96, "Ge": -1.27, "C": -1.96}, "charges_of_unlike_sites_e": {"Ta1": 0.81, "Ta2": 0.73, "Ta3": 1.09}, "mean_basin_volumes_Å3": {"Ta": 14.8, "Ge": 17.8, "C": 11.5}}, "ground_state": {"method": "r²SCAN", "program": "our DFT code", "energy_above_hull_meV_per_atom": 0, "magnetic_order": "none"}, "run_times": {"this_property": ["Our DFT code, r²SCAN single point with Bader charges (17 atoms, 490 k-points): 23 s on 16 vCPUs (AMD EPYC)."]}}